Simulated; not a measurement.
{"material": "Cmcm Fe₃Al₂Si₄(001) on C2/m BiSe₂(10-1)", "family": "metals on semiconductors and insulators", "design": {"substrate": "BiSe2", "film": "Fe3Al2Si4", "fit": 1}, "method": "One abrupt interface between two stoichiometric slabs in vacuum, at 0 K, with the film strained to the substrate. Indices are on the axes of each space group's standard setting. Each crystal was relaxed beforehand in r²SCAN+rVV10 in VASP. The learned potential PET-MAD ranked its faces and endings, and with D3 chose the arrangement, and but for magnetic metals and some other magnets set the film's thinning and inner displacements and each slab's far face, which DFT holds as they are. r²SCAN+rVV10 in our DFT code (PAW, 480 eV, dipole correction) relaxed up to 6 Å on each side of the interface, and the same atoms of each slab alone, for up to three pairs of endings. The values are those of the pair with the highest work of separation less the cost of its two cuts, which is the potential's less what the bare slabs gain in DFT. Band edges are those of the unstrained bulk crystals in HSE06, plus any spin–orbit shift, lined up by the atoms' potentials in each slab's middle, and followed to the interface along any field there. The spin–orbit shifts of BiSe₂ are HSE06's own, on that build. They're how far the whole zone's edges move, against the mean potential, when the coupling is turned on.", "check_against_measurements": {"summary": "The barriers were compared with published measurements on 249 pairs, whatever face was measured and with a pair's two barriers related by its measured gap, and were 0.45 eV off for electrons and 0.53 for holes (root mean square), with the largest misses on wide gaps. Their differences between two substrates under one metal beat predicting none, though for electrons only narrowly without the gaps of over 5 eV, but those between two metals on one substrate didn't: they were 0.44 eV off against 0.38, though 70% of those measured at 0.2 eV or more had the right sign. The works were compared with those of 62 pairs, mostly from liquid drops on ceramics or glass and then raised by 28% (the median by which the solid metals' calculated surface energies exceed their liquids' measured surface tensions), and were 0.76 J/m² too high on average, most of all on nitrides, SiC and diamond, and their differences were worse than predicting none (1.04 against 0.54 J/m²). The dipole is unchecked. Where two metals' barriers were calculated to differ by 0.65 eV or more, the measured difference was typically a third of that, so a ranking of metals is the calculation's, and may not hold in real contacts. The 25 electron barriers that were calculated at 0.6 eV or less, with 1.5 eV or more for holes, were 0.5 eV too low on average. About a fifth of the library was added after this comparison: most of its magnets, ordered alloys and semimetals, every crystal of over 24 atoms, and those with Pr, Nd or a noble gas. Eleven electron barriers with those metals, seven of them Cr's, were then 0.77 eV off, or 0.43 without Cr on BN, which was 2.2 eV too low. Three more were stopped unfinished.", "properties": {"electron barrier": {"bar": "missed, with an error in a change of substrate of 0.63 eV, against a bar of 0.40 and 1.31 for predicting no change", "least_change_taken_as_resolved": "0.65 eV"}, "hole barrier": {"bar": "missed, with an error in a change of substrate of 0.80 eV, against a bar of 0.40 and 1.71 for predicting no change", "least_change_taken_as_resolved": "0.8 eV"}}, "failed": {"a barrier's change between two metals on one substrate": "an error of 0.44 eV, against a bar of 0.40 and 0.38 for predicting no change", "work of separation": "an error in a change of 1.04 J/m², against a bar of 0.45 and 0.54 for predicting no change"}}, "known_limit": "Against measurements of liquid metals on crystals with a gap, this method's works of separation did worse than predicting no change. They are those of ideal, clean faces, and can be many times the measured ones, above all on diamond, SiC and nitrides. Our DFT code often warns that a k-mesh, which is shifted off Γ, lacks the crystal's symmetry. For 107 bulk crystals with that warning, the HSE06 gaps were within 0.1 eV of VASP's. Its effect on the slabs is untested.", "warnings": ["Nothing tests how far the two crystals would react in time, or whether this interface could be grown. Other faces, endings or oxygen contents can give very different values."], "caution": "Some of these results are doubtful; see the notes after them.", "substrate": {"formula": "BiSe2", "space_group": "C2/m", "lattice_lengths_A": [16.756, 4.162, 12.138], "face": "(10-1)", "cells_in_the_ending": 1, "outer_planes_before_relaxing": "Bi, Se at 0.4 Å, Se at 1.0 Å, BiSe at 1.4 Å", "on_the_relaxed_bare_face": "each element's outermost atom lies at a depth of 0.0 Å for Se and 1.2 Å for Bi", "hse06_gap_eV": 0.7, "r2scan_rvv10_gap_without_spin_orbit_coupling_eV": 1.05, "spin_orbit_coupling_included": true, "bare_ionisation_energy_eV": 5.78, "bare_electron_affinity_eV": 5.07}, "film": {"formula": "Fe3Al2Si4", "space_group": "Cmcm", "lattice_lengths_A": [3.621, 12.104, 9.961], "face": "(001)", "cells_in_the_ending": 1, "outer_planes_before_relaxing": "FeAl, FeSi₂ at 1.4 Å, FeAl at 2.7 Å", "on_the_relaxed_bare_face": "each element's outermost atom lies at a depth of 0.0 Å for Al, 0.3 Å for Fe and 1.1 Å for Si", "note": "The lattice lengths are the unstrained crystal's, and the bare levels the strained film's.", "bare_work_function_eV": 4.04}, "fit": "5 cells of Fe₃Al₂Si₄(001) on 2 of BiSe₂(10-1), with [310] along [010], in 112.0 Å² and 231 atoms; the film is strained by +2.4% and −0.2% in the plane and −0.4% along its normal", "values": {"electron_barrier_eV": 0.68, "hole_barrier_eV": 0.02, "work_of_separation_J_per_m2": 2.23, "shortest_distance_across_A": 2.33, "interface_dipole_eV": -1.71}, "standard_errors": {"electron_barrier_eV": 0.2, "hole_barrier_eV": 0.2, "interface_dipole_eV": 0.2}, "definitions": {"electron_barrier_eV": "The substrate's conduction edge less the Fermi level.", "hole_barrier_eV": "The Fermi level less the substrate's valence edge.", "work_of_separation_J_per_m2": "The energy to part the interface into two relaxed slabs, with the film still strained.", "shortest_distance_across_A": "The shortest distance between an atom of the substrate and one of the film.", "interface_dipole_eV": "How far joining raises the film's levels against the substrate's, from where a common vacuum level puts them.", "standard_errors": "Rough allowances for tied endings, a field in a slab, charge in r²SCAN's bands or a semimetal's gap on the k-mesh. They aren't statistical, and leave out the method's own error."}, "search": ["the learned potential PET-MAD, with D3's dispersion, relaxed 48 placings of 3 pairs of endings, and has a work of separation of 2.40 J/m² for this one", "BiSe₂ ends, before relaxing and in one cell of its face, in Bi, Se at 0.4 Å, Se at 1.0 Å, BiSe at 1.4 Å", "Fe₃Al₂Si₄ ends, before relaxing and in one cell of its face, in FeAl, FeSi₂ at 1.4 Å, FeAl at 2.7 Å"], "other_endings": ["in the same DFT with Fe₃Al₂Si₄ ending in Si, FeAl at 1.0 Å, FeSi₂ at 2.4 Å (the cut goes through a plane of Si₂, and leaves it partly filled, with Si), which ranks 0.36 J/m² behind: electron barrier 0.57 eV, hole barrier 0.14 eV, dipole −0.40 eV and work of separation 1.96 J/m², with a bare work function of 5.24 eV for Fe₃Al₂Si₄ and Si–Se nearest across (its joined cell's furthest atom, of Se, moved 2.56 Å; less sure, for a rearranged joined cell, a rearranged bare slab and the start of a reaction or of mixing)", "in the same DFT with Fe₃Al₂Si₄ ending in Si₂, FeAl at 1.3 Å, FeSi₂ at 2.6 Å, which ranks 0.66 J/m² behind: electron barrier 0.52 eV, hole barrier 0.18 eV, dipole −1.01 eV and work of separation 1.57 J/m², with a bare work function of 4.58 eV for Fe₃Al₂Si₄ and Si–Se nearest across (its joined cell's furthest atom, of Se, moved 2.40 Å; less sure, for a rearranged joined cell, a rearranged bare slab and the start of a reaction or of mixing)"], "bonding": "shortest distance across 2.33 Å (Fe–Se, the film's atom first); contacts within 1.17 times their covalent radii and 0.7 Å of both atoms' shortest: Fe–Se 8.0 per nm² at 2.33–2.52 Å, Al–Se 8.0 per nm² at 2.38–2.64 Å, Fe–Bi 5.4 per nm² at 2.64–3.01 Å, Al–Bi 5.4 per nm² at 2.80–3.01 Å", "structure": {"cell_A": [[-8.324, 0.0, 0.0], [-4.162, -13.454, 0.0], [0.0, 0.0, 51.84]], "symbols": "Bi Se Se Bi Se Se Se Se Bi Se Se Bi Bi Se Se Bi Se Se Se Se Bi Se Se Bi Bi Se Se Bi Se Se Se Se Bi Se Se Bi Bi Se Se Bi Se Se Se Se Bi Se Se Bi Bi Se Se Bi Se Se Se Se Bi Se Se Bi Bi Se Se Bi Se Se Se Se Bi Se Se Bi Bi Se Se Bi Se Se Se Se Bi Se Se Bi Bi Se Se Bi Se Se Se Se Bi Se Se Bi Si Si Al Fe Fe Si Si Fe Al Si Si Al Fe Fe Si Si Fe Al Si Si Al Fe Fe Si Si Fe Al Si Si Al Fe Fe Si Si Fe Al Si Si Al Fe Fe Si Si Fe Al Si Si Al Fe Fe Si Si Fe Al Si Si Al Fe Fe Si Si Fe Al Si Si Al Fe Fe Si Si Fe Al Si Si Al Fe Fe Si Si Fe Al Si Si Al Fe Fe Si Si Fe Al Si Si Al Fe Fe Si Si Fe Al Si Si Al Fe Fe Si Si Fe Al Si Si Al Fe Fe Si Si Fe Al Si Si Al Fe Fe Si Si Fe Al Si Si Al Fe Fe Si Si Fe Al", "substrate_atoms": 96, "positions_from_the_learned_potential_A": [[-8.31, -12.2, 7.12], [-4.17, -7.85, 6.74], [-8.34, -1.2, 7.75], [-6.26, -6.87, 8.3], [-8.33, -4.65, 8.27], [-6.23, -11.89, 8.98], [-6.24, -9.7, 9.84], [-4.16, -3.79, 10.48], [-6.25, -1.66, 10.54], [-8.32, -7.14, 11.01], [-8.32, -13.23, 11.56], [-8.32, -9.69, 11.94], [-6.24, -6.07, 12.81], [-6.24, -2.55, 13.19], [-6.24, -8.63, 13.76], [-4.16, -0.71, 14.12], [-6.24, -12.01, 14.23], [-4.16, -6.04, 14.9], [-8.32, -3.88, 15.86], [-6.24, -11.37, 16.52], [-8.32, -9.21, 16.64], [-6.24, -1.29, 17.0], [-6.24, -7.37, 17.57], [-6.24, -3.84, 17.95], [-8.32, -0.23, 18.82], [-4.16, -10.16, 19.19], [-8.32, -2.79, 19.77], [-6.24, -8.32, 20.12], [-8.32, -6.16, 20.24], [-6.24, -0.19, 20.91], [-6.24, -11.49, 21.86], [-4.16, -5.52, 22.53], [-6.24, -3.36, 22.64], [-8.32, -8.9, 23.0], [-8.32, -1.53, 23.57], [-8.32, -11.46, 23.95], [-6.24, -7.96, 24.86], [-6.29, -4.4, 25.12], [-6.27, -10.51, 25.82], [-4.17, -2.29, 26.14], [-6.22, -0.4, 26.42], [-4.06, -7.87, 26.92], [-8.46, -5.54, 27.69], [-5.93, -12.74, 30.41], [-8.51, -11.39, 29.3], [-4.21, -2.14, 30.45], [-5.97, -8.23, 29.7], [-6.66, -4.64, 29.99], [-4.15, -12.2, 7.12], [-8.33, -7.85, 6.74], [-4.17, -1.2, 7.75], [-10.42, -6.87, 8.3], [-4.17, -4.65, 8.27], [-10.4, -11.89, 8.98], [-10.4, -9.7, 9.84], [-8.32, -3.79, 10.48], [-2.08, -1.66, 10.54], [-4.16, -7.14, 11.01], [-4.16, -13.23, 11.56], [-4.16, -9.69, 11.94], [-2.08, -6.07, 12.81], [-2.08, -2.55, 13.19], [-10.41, -8.63, 13.76], [-8.32, -0.71, 14.12], [-10.41, -12.01, 14.23], [-8.32, -6.04, 14.9], [-4.16, -3.88, 15.86], [-10.41, -11.37, 16.52], [-4.16, -9.21, 16.64], [-2.08, -1.29, 17.0], [-10.41, -7.37, 17.57], [-2.08, -3.84, 17.95], [-4.16, -0.23, 18.82], [-8.32, -10.16, 19.19], [-4.16, -2.79, 19.77], [-10.41, -8.32, 20.12], [-4.16, -6.16, 20.24], [-2.08, -0.19, 20.91], [-10.41, -11.49, 21.86], [-8.32, -5.52, 22.53], [-2.08, -3.36, 22.64], [-4.16, -8.9, 23.0], [-4.16, -1.53, 23.57], [-4.16, -11.46, 23.95], [-10.4, -7.84, 24.85], [-2.08, -4.38, 25.14], [-10.41, -10.43, 25.77], [-8.34, -2.24, 26.15], [-2.14, -0.48, 26.74], [-8.39, -7.77, 27.01], [-4.41, -5.66, 27.61], [-10.58, -13.28, 29.67], [-3.48, -10.0, 29.94], [-8.88, -2.48, 29.62], [-9.31, -7.51, 30.47], [-2.38, -4.83, 29.28], [-3.71, -7.44, 45.1], [-3.43, -10.12, 45.09], [-9.31, -9.85, 44.27], [-4.93, -8.81, 43.92], [-11.39, -10.44, 42.73], [-2.8, -8.21, 42.73], [-4.66, -6.63, 42.74], [-4.93, -8.78, 41.51], [-9.35, -9.82, 41.37], [-3.38, -10.16, 40.39], [-3.41, -7.69, 40.15], [-5.77, -8.03, 39.2], [-10.18, -9.06, 39.04], [-3.72, -7.42, 37.8], [-3.95, -9.68, 37.8], [-10.45, -11.22, 37.81], [-10.2, -9.07, 36.57], [-5.76, -8.03, 36.41], [-3.42, -7.69, 35.46], [-3.4, -10.16, 35.2], [-9.37, -9.81, 34.27], [-4.94, -8.79, 34.14], [-11.41, -10.44, 32.85], [-2.91, -8.18, 32.7], [-4.68, -6.66, 32.87], [-5.0, -8.79, 31.72], [-9.36, -9.86, 31.51], [-6.21, -10.13, 45.1], [-5.93, -12.81, 45.09], [-11.81, -12.54, 44.27], [-7.43, -11.5, 43.92], [-5.57, -13.13, 42.73], [-5.3, -10.9, 42.73], [-7.16, -9.33, 42.74], [-7.43, -11.48, 41.51], [-11.85, -12.51, 41.37], [-5.88, -12.85, 40.39], [-5.91, -10.38, 40.15], [-8.26, -10.73, 39.2], [-4.36, -11.75, 39.04], [-6.22, -10.11, 37.8], [-6.45, -12.37, 37.8], [-0.46, -0.46, 37.81], [-4.36, -11.76, 36.58], [-8.26, -10.72, 36.42], [-5.91, -10.37, 35.48], [-5.9, -12.85, 35.22], [-11.87, -12.52, 34.26], [-7.45, -11.46, 34.16], [-5.59, -13.11, 32.87], [-5.35, -10.83, 32.81], [-7.19, -9.35, 32.86], [-7.45, -11.54, 31.75], [-11.89, -12.45, 31.49], [-8.71, -12.82, 45.1], [-4.26, -2.04, 45.09], [-1.82, -1.78, 44.27], [-5.77, -0.74, 43.92], [-3.9, -2.37, 42.73], [-3.63, -0.13, 42.73], [-9.66, -12.02, 42.74], [-5.77, -0.71, 41.51], [-1.86, -1.75, 41.37], [-4.22, -2.09, 40.39], [-8.4, -13.07, 40.15], [-10.76, -13.42, 39.2], [-2.69, -0.99, 39.04], [-8.72, -12.8, 37.8], [-4.78, -1.6, 37.8], [-2.96, -3.15, 37.81], [-2.69, -0.99, 36.59], [-10.77, -13.42, 36.41], [-8.41, -13.07, 35.49], [-4.21, -2.09, 35.22], [-1.85, -1.73, 34.24], [-5.78, -0.72, 34.14], [-3.9, -2.34, 32.9], [-3.7, -0.07, 32.91], [-9.67, -12.03, 32.9], [-5.68, -0.75, 31.73], [-1.93, -1.62, 31.37], [-7.04, -2.06, 45.1], [-6.76, -4.73, 45.09], [-4.31, -4.47, 44.27], [-8.26, -3.43, 43.92], [-6.4, -5.06, 42.73], [-6.13, -2.82, 42.73], [-7.99, -1.25, 42.74], [-8.26, -3.4, 41.51], [-4.36, -4.44, 41.37], [-6.71, -4.78, 40.39], [-6.74, -2.31, 40.15], [-9.1, -2.65, 39.2], [-5.19, -3.68, 39.04], [-7.05, -2.04, 37.8], [-7.28, -4.3, 37.8], [-5.46, -5.84, 37.81], [-5.19, -3.69, 36.58], [-9.09, -2.65, 36.41], [-6.73, -2.31, 35.47], [-6.72, -4.79, 35.19], [-4.35, -4.43, 34.28], [-8.26, -3.4, 34.13], [-6.39, -5.07, 32.84], [-6.2, -2.8, 32.78], [-7.98, -1.25, 32.83], [-8.25, -3.36, 31.7], [-4.28, -4.46, 31.58], [-9.54, -4.75, 45.1], [-9.26, -7.42, 45.09], [-6.81, -7.16, 44.27], [-2.44, -6.12, 43.92], [-8.9, -7.75, 42.73], [-8.63, -5.52, 42.73], [-2.16, -3.94, 42.74], [-2.44, -6.09, 41.51], [-6.86, -7.13, 41.37], [-9.21, -7.47, 40.39], [-9.24, -5.0, 40.15], [-3.27, -5.34, 39.2], [-7.69, -6.37, 39.04], [-9.55, -4.73, 37.8], [-9.78, -6.99, 37.8], [-7.96, -8.53, 37.81], [-7.69, -6.37, 36.57], [-3.26, -5.35, 36.42], [-9.24, -4.99, 35.46], [-9.23, -7.46, 35.21], [-6.88, -7.14, 34.26], [-2.46, -6.09, 34.13], [-8.94, -7.75, 32.88], [-8.65, -5.44, 32.81], [-2.11, -3.9, 32.86], [-2.33, -6.03, 31.72], [-6.96, -7.09, 31.49]], "relaxed_positions_A": [[-8.31, -12.2, 7.12], [-4.17, -7.85, 6.74], [-8.34, -1.2, 7.75], [-6.26, -6.87, 8.3], [-8.33, -4.65, 8.27], [-6.23, -11.89, 8.98], [-6.24, -9.7, 9.84], [-4.16, -3.79, 10.48], [-6.25, -1.66, 10.54], [-8.32, -7.14, 11.01], [-8.32, -13.23, 11.56], [-8.32, -9.69, 11.94], [-6.24, -6.07, 12.81], [-6.24, -2.55, 13.19], [-6.24, -8.63, 13.76], [-4.16, -0.71, 14.12], [-6.24, -12.01, 14.23], [-4.16, -6.04, 14.9], [-8.32, -3.88, 15.86], [-6.24, -11.37, 16.52], [-8.32, -9.21, 16.64], [-6.24, -1.29, 17.0], [-6.24, -7.37, 17.57], [-6.24, -3.84, 17.95], [-8.32, -0.23, 18.82], [-4.16, -10.16, 19.19], [-8.32, -2.79, 19.77], [-6.24, -8.32, 20.12], [-8.32, -6.16, 20.24], [-6.24, -0.19, 20.91], [-6.24, -11.49, 21.86], [-4.16, -5.52, 22.53], [-6.24, -3.36, 22.64], [-8.32, -8.9, 23.0], [-8.32, -1.53, 23.57], [-8.32, -11.46, 23.95], [-6.22, -8.0, 24.85], [-6.28, -4.38, 25.14], [-6.27, -10.53, 25.83], [-4.18, -2.33, 26.14], [-6.25, -0.41, 26.44], [-4.02, -7.93, 26.97], [-8.51, -5.54, 27.61], [-5.98, -12.73, 30.39], [-8.49, -11.2, 29.14], [-4.2, -2.09, 30.43], [-6.18, -8.64, 29.61], [-6.75, -4.61, 29.94], [-4.15, -12.2, 7.12], [-8.33, -7.85, 6.74], [-4.17, -1.2, 7.75], [-10.42, -6.87, 8.3], [-4.17, -4.65, 8.27], [-10.4, -11.89, 8.98], [-10.4, -9.7, 9.84], [-8.32, -3.79, 10.48], [-2.08, -1.66, 10.54], [-4.16, -7.14, 11.01], [-4.16, -13.23, 11.56], [-4.16, -9.69, 11.94], [-2.08, -6.07, 12.81], [-2.08, -2.55, 13.19], [-10.41, -8.63, 13.76], [-8.32, -0.71, 14.12], [-10.41, -12.01, 14.23], [-8.32, -6.04, 14.9], [-4.16, -3.88, 15.86], [-10.41, -11.37, 16.52], [-4.16, -9.21, 16.64], [-2.08, -1.29, 17.0], [-10.41, -7.37, 17.57], [-2.08, -3.84, 17.95], [-4.16, -0.23, 18.82], [-8.32, -10.16, 19.19], [-4.16, -2.79, 19.77], [-10.41, -8.32, 20.12], [-4.16, -6.16, 20.24], [-2.08, -0.19, 20.91], [-10.41, -11.49, 21.86], [-8.32, -5.52, 22.53], [-2.08, -3.36, 22.64], [-4.16, -8.9, 23.0], [-4.16, -1.53, 23.57], [-4.16, -11.46, 23.95], [-10.4, -7.86, 24.83], [-2.14, -4.37, 25.16], [-10.41, -10.43, 25.8], [-8.35, -2.27, 26.13], [-2.14, -0.5, 26.78], [-8.4, -7.79, 27.0], [-4.58, -5.8, 27.79], [-10.46, -13.22, 29.57], [-3.54, -9.98, 29.88], [-8.78, -2.41, 29.55], [-9.34, -7.43, 30.45], [-2.43, -4.77, 29.16], [-3.67, -7.45, 45.1], [-3.39, -10.12, 45.09], [-9.26, -9.86, 44.27], [-4.89, -8.82, 43.92], [-11.35, -10.45, 42.73], [-2.76, -8.22, 42.72], [-4.62, -6.64, 42.74], [-4.89, -8.79, 41.5], [-9.31, -9.83, 41.36], [-3.34, -10.17, 40.39], [-3.36, -7.7, 40.15], [-5.72, -8.04, 39.19], [-10.14, -9.07, 39.04], [-3.68, -7.43, 37.8], [-3.91, -9.69, 37.8], [-10.41, -11.23, 37.8], [-10.16, -9.07, 36.57], [-5.74, -8.02, 36.38], [-3.37, -7.7, 35.45], [-3.37, -10.16, 35.16], [-9.34, -9.82, 34.23], [-4.9, -8.79, 34.11], [-11.38, -10.44, 32.81], [-2.9, -8.16, 32.73], [-4.69, -6.65, 32.69], [-5.01, -8.77, 31.71], [-9.34, -9.81, 31.42], [-6.16, -10.14, 45.1], [-5.88, -12.82, 45.09], [-11.76, -12.55, 44.27], [-7.39, -11.51, 43.92], [-5.52, -13.14, 42.73], [-5.25, -10.91, 42.72], [-7.12, -9.33, 42.74], [-7.39, -11.49, 41.5], [-11.81, -12.52, 41.36], [-5.84, -12.86, 40.39], [-5.86, -10.39, 40.15], [-8.22, -10.73, 39.19], [-4.31, -11.76, 39.04], [-6.18, -10.12, 37.8], [-6.4, -12.38, 37.8], [-0.42, -0.47, 37.8], [-4.33, -11.76, 36.57], [-8.23, -10.72, 36.4], [-5.86, -10.38, 35.46], [-5.86, -12.85, 35.18], [-11.84, -12.51, 34.21], [-7.41, -11.46, 34.12], [-5.58, -13.12, 32.84], [-5.32, -10.84, 32.79], [-7.15, -9.33, 32.81], [-7.44, -11.5, 31.73], [-11.87, -12.48, 31.39], [-8.66, -12.83, 45.1], [-4.22, -2.05, 45.09], [-1.77, -1.79, 44.27], [-5.72, -0.75, 43.92], [-3.86, -2.37, 42.73], [-3.59, -0.14, 42.72], [-9.61, -12.03, 42.74], [-5.72, -0.72, 41.5], [-1.82, -1.75, 41.36], [-4.17, -2.1, 40.39], [-8.36, -13.08, 40.15], [-10.72, -13.43, 39.19], [-2.65, -1.0, 39.04], [-8.67, -12.81, 37.8], [-4.74, -1.61, 37.8], [-2.92, -3.16, 37.8], [-2.67, -0.99, 36.57], [-10.74, -13.42, 36.39], [-8.37, -13.07, 35.46], [-4.19, -2.09, 35.18], [-1.82, -1.74, 34.22], [-5.76, -0.72, 34.1], [-3.87, -2.31, 32.87], [-3.71, -0.04, 32.87], [-9.66, -11.99, 32.77], [-5.68, -0.7, 31.71], [-1.85, -1.65, 31.32], [-7.0, -2.07, 45.1], [-6.72, -4.74, 45.09], [-4.27, -4.48, 44.27], [-8.22, -3.44, 43.92], [-6.36, -5.07, 42.73], [-6.09, -2.83, 42.72], [-7.95, -1.26, 42.74], [-8.22, -3.41, 41.5], [-4.31, -4.45, 41.36], [-6.67, -4.79, 40.39], [-6.69, -2.31, 40.15], [-9.05, -2.66, 39.19], [-5.15, -3.69, 39.04], [-7.01, -2.05, 37.8], [-7.24, -4.3, 37.8], [-5.42, -5.85, 37.8], [-5.16, -3.69, 36.56], [-9.06, -2.65, 36.4], [-6.7, -2.33, 35.46], [-6.69, -4.79, 35.15], [-4.33, -4.44, 34.21], [-8.24, -3.4, 34.1], [-6.38, -5.06, 32.79], [-6.17, -2.8, 32.74], [-7.96, -1.24, 32.8], [-8.28, -3.35, 31.72], [-4.29, -4.41, 31.5], [-9.49, -4.76, 45.1], [-9.21, -7.43, 45.09], [-6.77, -7.17, 44.27], [-2.39, -6.13, 43.92], [-8.85, -7.76, 42.73], [-8.58, -5.52, 42.72], [-2.12, -3.95, 42.74], [-2.39, -6.1, 41.5], [-6.81, -7.14, 41.36], [-9.17, -7.48, 40.39], [-9.19, -5.01, 40.15], [-3.23, -5.35, 39.19], [-7.64, -6.38, 39.04], [-9.5, -4.74, 37.8], [-9.73, -7.0, 37.8], [-7.91, -8.54, 37.8], [-7.66, -6.37, 36.56], [-3.24, -5.34, 36.39], [-9.2, -5.01, 35.44], [-9.19, -7.47, 35.17], [-6.84, -7.13, 34.18], [-2.41, -6.09, 34.09], [-8.93, -7.75, 32.84], [-8.65, -5.46, 32.76], [-2.09, -3.89, 32.8], [-2.4, -6.02, 31.69], [-6.92, -7.15, 31.34]], "largest_force_eV_per_A": 0.047}, "notes_on_the_results": {"warnings": ["The Fermi level has reached r²SCAN's own valence band, whose carriers hold it back, so the barriers are less sure. The edges are read just behind the relaxed atoms.", "The joined cell has rearranged, moving an atom of Se in BiSe₂ by 2.7 Å, and another search could end elsewhere.", "The crystals have begun to react or mix, and the values include that. These atoms have lost at least half of their shortest bonds to their own crystal, and are bonded to the other: 2 Se of BiSe₂ (from Se to Fe).", "Alone, the slab of BiSe₂ has rearranged, moving an atom of Se by 3.5 Å. Its bare levels are that slab's, and the work is measured against it.", "The comparison with measurements had no search of the whole zone, and took every spin–orbit shift from r²SCAN, so it doesn't test how the edges of BiSe₂ are found here."]}, "run_times": ["structure search with the learned potential PET-MAD and D3 (231 atoms): 843 s on 16 vCPUs (Intel Xeon).", "r²SCAN+rVV10 potentials and edges of a bulk crystal in our DFT code (12 atoms): 14 s on 16 vCPUs (AMD EPYC).", "HSE06 band edges of a bulk crystal in our DFT code (12 atoms): 15 s on 16 vCPUs (AMD EPYC).", "r²SCAN+rVV10 relaxation of a slab in our DFT code, 7 runs (96 to 231 atoms): 188 to 1,697 s each on 16 vCPUs (AMD EPYC, Intel Xeon).", "r²SCAN+rVV10 single point of a slab in our DFT code, 3 runs (231 atoms): 416 to 692 s each on 60 vCPUs (AMD EPYC, Intel Xeon).", "r²SCAN+rVV10 single point of a slab in our DFT code, 4 runs (96 to 135 atoms): 140 to 204 s each on 16 vCPUs (AMD EPYC).", "HSE06 band edges of BiSe₂, at listed points and over the zone, in our DFT code (12 atoms): 23 s on 16 vCPUs (AMD EPYC).", "HSE06 band edges of BiSe₂ over the zone, without and with spin–orbit coupling, each started from r²SCAN, in our DFT code (12 atoms): 514 s on 16 vCPUs (Intel Xeon)."]}